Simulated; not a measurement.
{"material": "Fm-3m Rh₂P(110) on P-4m2 CdZnTe₂(100) [zincblende (110)]", "family": "metals on semiconductors and insulators", "design": {"substrate": "CdZnTe2", "film": "Rh2P", "fit": 1}, "method": "One abrupt interface between two stoichiometric slabs in vacuum, at 0 K, with the film strained to the substrate. Indices are on the axes of each space group's standard setting. Each crystal was relaxed beforehand in r²SCAN+rVV10 in VASP. The learned potential PET-MAD ranked its faces and endings, and with D3 chose the arrangement, and but for magnetic metals and some other magnets set the film's thinning and inner displacements and each slab's far face, which DFT holds as they are. r²SCAN+rVV10 in our DFT code (PAW, 480 eV, dipole correction) relaxed up to 6 Å on each side of the interface, and the same atoms of each slab alone, for up to three pairs of endings. The values are those of the pair with the highest work of separation less the cost of its two cuts, which is the potential's less what the bare slabs gain in DFT. Band edges are those of the unstrained bulk crystals in HSE06, plus any spin–orbit shift from r²SCAN in VASP, lined up by the atoms' potentials in each slab's middle, and followed to the interface along any field there.", "check_against_measurements": {"summary": "The barriers were compared with published measurements on 249 pairs, whatever face was measured and with a pair's two barriers related by its measured gap, and were 0.45 eV off for electrons and 0.53 for holes (root mean square), with the largest misses on wide gaps. Their differences between two substrates under one metal beat predicting none, though for electrons only narrowly without the gaps of over 5 eV, but those between two metals on one substrate didn't: they were 0.44 eV off against 0.38, though 70% of those measured at 0.2 eV or more had the right sign. The works were compared with those of 62 pairs, mostly from liquid drops on ceramics or glass and then raised by 28% (the median by which the solid metals' calculated surface energies exceed their liquids' measured surface tensions), and were 0.76 J/m² too high on average, most of all on nitrides, SiC and diamond, and their differences were worse than predicting none (1.04 against 0.54 J/m²). The dipole is unchecked. Where two metals' barriers were calculated to differ by 0.65 eV or more, the measured difference was typically a third of that, so a ranking of metals is the calculation's, and may not hold in real contacts. The 25 electron barriers that were calculated at 0.6 eV or less, with 1.5 eV or more for holes, were 0.5 eV too low on average. About a fifth of the library was added after this comparison: most of its magnets, ordered alloys and semimetals, every crystal of over 24 atoms, and those with Pr, Nd or a noble gas. Eleven electron barriers with those metals, seven of them Cr's, were then 0.77 eV off, or 0.43 without Cr on BN, which was 2.2 eV too low. Three more were stopped unfinished.", "properties": {"electron barrier": {"bar": "missed, with an error in a change of substrate of 0.63 eV, against a bar of 0.40 and 1.31 for predicting no change", "least_change_taken_as_resolved": "0.65 eV"}, "hole barrier": {"bar": "missed, with an error in a change of substrate of 0.80 eV, against a bar of 0.40 and 1.71 for predicting no change", "least_change_taken_as_resolved": "0.8 eV"}}, "failed": {"a barrier's change between two metals on one substrate": "an error of 0.44 eV, against a bar of 0.40 and 0.38 for predicting no change", "work of separation": "an error in a change of 1.04 J/m², against a bar of 0.45 and 0.54 for predicting no change"}}, "known_limit": "Against measurements of liquid metals on crystals with a gap, this method's works of separation did worse than predicting no change. They are those of ideal, clean faces, and can be many times the measured ones, above all on diamond, SiC and nitrides.", "warnings": ["Under this face, CdZnTe₂'s ordered cell has planes with unlike shares of Cd and Zn, where a random alloy's are alike. So its bare levels and the values belong to this ordering and ending, and needn't be the alloy's.", "CdZnTe₂ is a small ordered cell, which stands for a crystal whose mixed atoms are usually disordered. Its gap and band edges may differ from a random one's by a few tenths of an eV.", "Nothing tests how far the two crystals would react in time, or whether this interface could be grown. Other faces, endings or oxygen contents can give very different values."], "caution": "Some of these results are doubtful; see the notes after them.", "substrate": {"formula": "CdZnTe2", "space_group": "P-4m2", "lattice_lengths_A": [4.431, 4.431, 6.381], "face": "(100)", "cells_in_the_ending": 1, "outer_planes_before_relaxing": "CdTe, ZnTe at 2.2 Å", "on_the_relaxed_bare_face": "each element's outermost atom lies at a depth of 0.0 Å for Te, 0.7 Å for Cd and 2.3 Å for Zn", "hse06_gap_eV": 1.53, "r2scan_rvv10_gap_without_spin_orbit_coupling_eV": 1.36, "spin_orbit_coupling_included": true, "bare_ionisation_energy_eV": 5.32, "bare_electron_affinity_eV": 3.79}, "film": {"formula": "Rh2P", "space_group": "Fm-3m", "lattice_lengths_A": [5.498, 5.498, 5.498], "face": "(110)", "cells_in_the_ending": 1, "outer_planes_before_relaxing": "Rh₂P, Rh₂P at 1.9 Å", "on_the_relaxed_bare_face": "each element's outermost atom lies at a depth of 0.0 Å for Rh and 0.0 Å for P", "note": "The lattice lengths are the unstrained crystal's, and the bare levels the strained film's.", "bare_work_function_eV": 4.88}, "fit": "4 cells of Rh₂P(110) on 3 of CdZnTe₂(100), with [1-10] along [011], in 84.8 Å² and 132 atoms; the film is strained by +0.5% and −1.3% in the plane and +0.4% along its normal", "values": {"electron_barrier_eV": 0.71, "hole_barrier_eV": 0.82, "work_of_separation_J_per_m2": 1.29, "shortest_distance_across_A": 2.62, "interface_dipole_eV": 0.38}, "standard_errors": {"electron_barrier_eV": 0.01, "hole_barrier_eV": 0.01, "interface_dipole_eV": 0.06, "shortest_distance_across_A": 0.06}, "definitions": {"electron_barrier_eV": "The substrate's conduction edge less the Fermi level.", "hole_barrier_eV": "The Fermi level less the substrate's valence edge.", "work_of_separation_J_per_m2": "The energy to part the interface into two relaxed slabs, with the film still strained.", "shortest_distance_across_A": "The shortest distance between an atom of the substrate and one of the film.", "interface_dipole_eV": "How far joining raises the film's levels against the substrate's, from where a common vacuum level puts them.", "standard_errors": "Rough allowances for tied endings, a field in a slab, charge in r²SCAN's bands or a semimetal's gap on the k-mesh. They aren't statistical, and leave out the method's own error."}, "search": ["the learned potential PET-MAD, with D3's dispersion, relaxed 32 placings of 2 pairs of endings, and has a work of separation of 1.42 J/m² for this one", "CdZnTe₂ ends, before relaxing and in one cell of its face, in CdTe, ZnTe at 2.2 Å", "Rh₂P ends, before relaxing and in one cell of its face, in Rh₂P, Rh₂P at 1.9 Å", "CdZnTe₂'s indices are on its ordered cell's axes, and its (100) is the (110) face of its parent zincblende"], "other_endings": ["in the same DFT with CdZnTe₂ ending in ZnTe, CdTe at 2.2 Å, which ranks 0.00 J/m² behind: electron barrier 0.73 eV, hole barrier 0.80 eV, dipole +0.25 eV and work of separation 1.29 J/m², with a bare ionisation energy of 5.42 eV for CdZnTe₂ and Rh–Zn nearest across (its joined cell's furthest atom, of Zn, moved 1.91 Å; less sure, for a rearranged joined cell and the start of a reaction or of mixing)", "another pair of endings ties with the first, in this ranking or in the potential's alone, so its values could have come first"], "bonding": "shortest distance across 2.62 Å (Rh–Te, the film's atom first); contacts within 1.17 times their covalent radii and 0.7 Å of both atoms' shortest: Rh–Te 9.4 per nm² at 2.62–2.90 Å, Rh–Cd 11.8 per nm² at 2.69–3.23 Å", "structure": {"cell_A": [[4.431, 6.381, 0.0], [-8.861, 6.381, 0.0], [0.0, 0.0, 46.08]], "symbols": "Zn Te Cd Te Zn Te Cd Te Zn Te Cd Te Zn Te Cd Te Zn Te Cd Te Zn Te Cd Te Zn Te Cd Te Zn Te Cd Te Zn Te Cd Te Zn Te Cd Te Zn Te Cd Te Zn Te Cd Te Zn Te Cd Te Zn Te Cd Te Zn Te Cd Te Rh Rh P Rh Rh P Rh Rh P Rh Rh P Rh Rh P Rh Rh P Rh Rh P Rh Rh P Rh Rh P Rh Rh P Rh Rh P Rh Rh P Rh Rh P Rh Rh P Rh Rh P Rh Rh P Rh Rh P Rh Rh P Rh Rh P Rh Rh P Rh Rh P Rh Rh P Rh Rh P Rh Rh P", "substrate_atoms": 60, "positions_from_the_learned_potential_A": [[-2.22, 9.16, 7.82], [-4.43, 8.03, 7.03], [-4.43, 6.47, 9.38], [-2.22, 11.1, 9.55], [-2.22, 9.57, 11.7], [-4.43, 8.11, 11.7], [-4.43, 6.38, 13.92], [-2.22, 11.03, 13.92], [-2.22, 9.57, 16.13], [-4.43, 8.11, 16.13], [-4.43, 6.38, 18.35], [-2.22, 11.03, 18.35], [-2.22, 9.57, 20.56], [-4.43, 8.11, 20.56], [-4.43, 6.54, 22.91], [-2.18, 11.12, 22.79], [-2.2, 9.62, 24.95], [-4.42, 8.2, 25.23], [-3.78, 7.16, 27.84], [-1.62, 10.31, 27.8], [-6.65, 9.16, 7.82], [-0.0, 1.64, 7.03], [0.0, 0.09, 9.38], [2.21, 4.72, 9.55], [2.22, 3.19, 11.7], [0.0, 1.73, 11.7], [0.0, 0.0, 13.92], [2.22, 4.65, 13.92], [2.22, 3.19, 16.13], [0.0, 1.73, 16.13], [0.0, 0.0, 18.35], [2.22, 4.65, 18.35], [2.22, 3.19, 20.56], [0.0, 1.73, 20.56], [4.42, 6.38, 22.77], [2.25, 4.61, 22.79], [2.16, 3.21, 25.04], [0.04, 1.63, 25.06], [-1.09, 0.98, 27.63], [1.89, 5.04, 27.0], [-2.22, 2.78, 7.82], [-0.0, 8.03, 7.03], [0.0, 6.47, 9.38], [-2.22, 4.72, 9.55], [-2.22, 3.19, 11.7], [-0.0, 8.11, 11.7], [0.0, 6.38, 13.92], [-2.22, 4.65, 13.92], [-2.22, 3.19, 16.13], [-0.0, 8.11, 16.13], [0.0, 6.38, 18.35], [-2.22, 4.65, 18.35], [-2.22, 3.19, 20.56], [-0.0, 8.11, 20.56], [-0.0, 6.22, 22.61], [-2.29, 4.68, 22.72], [-2.19, 2.95, 24.68], [-0.07, 8.09, 24.7], [-0.61, 6.63, 26.94], [-2.29, 4.34, 26.92], [4.08, 6.31, 39.05], [-0.36, 4.71, 39.04], [1.86, 5.51, 39.02], [0.75, 6.31, 37.13], [2.96, 4.71, 37.13], [-1.47, 5.51, 37.17], [1.86, 3.12, 35.21], [1.85, 7.9, 35.21], [1.86, 5.51, 35.2], [0.75, 6.31, 33.27], [2.97, 4.71, 33.29], [-1.47, 5.51, 33.29], [1.88, 3.14, 31.36], [-0.34, 4.69, 31.37], [1.87, 5.5, 31.32], [0.79, 6.31, 29.35], [2.98, 4.68, 29.36], [-1.4, 5.53, 29.57], [-0.35, 9.5, 39.05], [-4.79, 7.9, 39.04], [-2.57, 8.7, 39.02], [-3.68, 9.5, 37.13], [-1.47, 7.9, 37.13], [-5.9, 8.7, 37.17], [-2.57, 6.31, 35.21], [-2.58, 11.09, 35.21], [-2.57, 8.7, 35.2], [-3.68, 9.49, 33.26], [-1.47, 7.9, 33.25], [-5.89, 8.7, 33.28], [-2.59, 6.31, 31.31], [-4.8, 7.89, 31.3], [-2.59, 8.71, 31.3], [-3.65, 9.52, 29.36], [-1.44, 7.92, 29.28], [-5.9, 8.7, 29.44], [1.87, 3.12, 39.05], [1.85, 7.9, 39.04], [-0.36, 2.32, 39.02], [-1.47, 3.12, 37.13], [0.75, 1.52, 37.13], [0.75, 8.7, 37.17], [4.08, 6.31, 35.21], [-0.36, 4.71, 35.21], [-0.36, 2.32, 35.2], [-1.46, 3.12, 33.27], [0.75, 1.52, 33.27], [0.75, 8.71, 33.28], [4.05, 6.3, 31.39], [1.88, 7.9, 31.36], [-0.34, 2.33, 31.3], [-1.52, 3.16, 29.3], [0.78, 1.51, 29.47], [0.78, 8.65, 29.52], [-2.56, 6.31, 39.05], [-2.58, 11.09, 39.04], [-4.79, 5.51, 39.02], [-5.9, 6.31, 37.13], [-3.68, 4.71, 37.13], [-3.68, 11.89, 37.17], [-0.35, 9.5, 35.21], [-4.79, 7.9, 35.21], [-4.79, 5.51, 35.2], [-5.89, 6.31, 33.26], [-3.68, 4.72, 33.25], [-3.68, 11.89, 33.3], [-0.36, 9.51, 31.33], [-2.58, 11.09, 31.36], [-4.81, 5.5, 31.27], [-5.94, 6.26, 29.33], [-3.75, 4.65, 29.21], [-3.74, 11.93, 29.51]], "relaxed_positions_A": [[-2.22, 9.16, 7.82], [-4.43, 8.03, 7.03], [-4.43, 6.47, 9.38], [-2.22, 11.1, 9.55], [-2.22, 9.57, 11.7], [-4.43, 8.11, 11.7], [-4.43, 6.38, 13.92], [-2.22, 11.03, 13.92], [-2.22, 9.57, 16.13], [-4.43, 8.11, 16.13], [-4.43, 6.38, 18.35], [-2.22, 11.03, 18.35], [-2.22, 9.57, 20.56], [-4.43, 8.11, 20.56], [-4.43, 6.54, 22.92], [-2.18, 11.11, 22.79], [-2.18, 9.65, 24.99], [-4.39, 8.19, 25.22], [-3.76, 7.14, 27.83], [-1.67, 10.33, 27.76], [-6.65, 9.16, 7.82], [-0.0, 1.64, 7.03], [0.0, 0.09, 9.38], [2.21, 4.72, 9.55], [2.22, 3.19, 11.7], [0.0, 1.73, 11.7], [0.0, 0.0, 13.92], [2.22, 4.65, 13.92], [2.22, 3.19, 16.13], [0.0, 1.73, 16.13], [0.0, 0.0, 18.35], [2.22, 4.65, 18.35], [2.22, 3.19, 20.56], [0.0, 1.73, 20.56], [4.43, 6.38, 22.78], [2.26, 4.61, 22.78], [2.2, 3.21, 25.05], [0.08, 1.61, 25.07], [-1.11, 1.02, 27.65], [1.92, 5.03, 27.0], [-2.22, 2.78, 7.82], [-0.0, 8.03, 7.03], [0.0, 6.47, 9.38], [-2.22, 4.72, 9.55], [-2.22, 3.19, 11.7], [0.0, 8.11, 11.7], [0.0, 6.38, 13.92], [-2.22, 4.65, 13.92], [-2.22, 3.19, 16.13], [0.0, 8.11, 16.13], [0.0, 6.38, 18.35], [-2.22, 4.65, 18.35], [-2.22, 3.19, 20.56], [0.0, 8.11, 20.56], [0.0, 6.22, 22.63], [-2.29, 4.67, 22.72], [-2.15, 2.92, 24.68], [-0.06, 8.09, 24.7], [-0.6, 6.62, 26.94], [-2.29, 4.31, 26.92], [4.07, 6.32, 39.08], [-0.37, 4.71, 39.08], [1.85, 5.52, 39.05], [0.74, 6.32, 37.16], [2.96, 4.71, 37.16], [-1.47, 5.52, 37.2], [1.85, 3.12, 35.24], [1.85, 7.91, 35.24], [1.85, 5.52, 35.24], [0.75, 6.32, 33.28], [2.95, 4.71, 33.32], [-1.48, 5.52, 33.3], [1.87, 3.16, 31.37], [-0.35, 4.7, 31.38], [1.86, 5.51, 31.33], [0.8, 6.33, 29.35], [3.0, 4.7, 29.37], [-1.4, 5.56, 29.58], [-0.36, 9.51, 39.08], [-4.8, 7.9, 39.08], [-2.58, 8.71, 39.05], [-3.69, 9.51, 37.16], [-1.47, 7.9, 37.16], [-5.9, 8.71, 37.2], [-2.58, 6.31, 35.24], [-2.58, 11.1, 35.24], [-2.58, 8.71, 35.24], [-3.69, 9.49, 33.27], [-1.48, 7.9, 33.26], [-5.9, 8.7, 33.29], [-2.62, 6.32, 31.3], [-4.82, 7.89, 31.3], [-2.59, 8.71, 31.29], [-3.66, 9.51, 29.36], [-1.44, 7.94, 29.24], [-5.92, 8.71, 29.43], [1.86, 3.12, 39.08], [1.85, 7.9, 39.08], [-0.37, 2.33, 39.05], [-1.48, 3.13, 37.16], [0.74, 1.52, 37.16], [0.74, 8.71, 37.2], [4.07, 6.31, 35.24], [-0.37, 4.72, 35.24], [-0.37, 2.33, 35.24], [-1.47, 3.13, 33.3], [0.74, 1.54, 33.28], [0.74, 8.72, 33.3], [4.04, 6.3, 31.41], [1.88, 7.91, 31.37], [-0.35, 2.34, 31.31], [-1.53, 3.18, 29.29], [0.78, 1.49, 29.51], [0.79, 8.64, 29.53], [-2.57, 6.32, 39.08], [-2.58, 11.09, 39.08], [-4.8, 5.52, 39.05], [-5.91, 6.32, 37.16], [-3.69, 4.71, 37.16], [-3.69, 11.9, 37.2], [-0.36, 9.5, 35.24], [-4.8, 7.91, 35.24], [-4.8, 5.52, 35.24], [-5.89, 6.31, 33.28], [-3.69, 4.73, 33.27], [-3.68, 11.89, 33.32], [-0.37, 9.51, 31.33], [-2.6, 11.1, 31.36], [-4.82, 5.5, 31.24], [-5.95, 6.28, 29.31], [-3.79, 4.64, 29.17], [-3.75, 11.95, 29.51]], "largest_force_eV_per_A": 0.012}, "notes_on_the_results": {"warnings": ["The joined cell has rearranged, moving an atom of Cd in CdZnTe₂ by 1.6 Å, and another search could end elsewhere.", "The crystals have begun to react or mix, and the values include that. These atoms have lost at least half of their shortest bonds to their own crystal, and are bonded to the other: 1 Te of CdZnTe₂ (from Cd to Rh)."]}, "run_times": ["structure search with the learned potential PET-MAD and D3 (132 atoms): 162 s on 16 vCPUs (Intel Xeon).", "r²SCAN+rVV10 potentials and edges of a bulk crystal in our DFT code (4 atoms): 5 s on 16 vCPUs (AMD EPYC).", "HSE06 band edges of a bulk crystal in our DFT code (4 atoms): 8 s on 16 vCPUs (AMD EPYC).", "r²SCAN+rVV10 relaxation of a slab in our DFT code, 5 runs (60 to 132 atoms): 33 to 482 s each on 16 vCPUs (AMD EPYC, Intel Xeon).", "r²SCAN+rVV10 single point of a slab in our DFT code, 5 runs (60 to 132 atoms): 78 to 651 s each on 16 vCPUs (AMD EPYC, Intel Xeon)."]}